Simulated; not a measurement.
{"material": "P-3m1 Pr₂O₂Se(0001) on P3₁21 Te(10-10)", "family": "junctions of semiconductors and insulators", "design": {"substrate": "Te", "film": "Pr2O2Se", "fit": 1}, "method": "One abrupt interface between two stoichiometric slabs in vacuum, at 0 K, with the film strained to the substrate. Indices are on the axes of each space group's standard setting. Each crystal was relaxed beforehand in r²SCAN+rVV10 in VASP. The learned potential PET-MAD ranked its faces and endings, and with D3 chose the arrangement, and but for magnetic metals and some other magnets set the film's thinning and inner displacements and each slab's far face, which DFT holds as they are. r²SCAN+rVV10 in our DFT code (PAW, 480 eV, dipole correction) relaxed up to 6 Å on each side of the interface, and the same atoms of each slab alone, for up to three pairs of endings. The values are those of the pair with the highest work of separation less the cost of its two cuts, which is the potential's less what the bare slabs gain in DFT. Band edges are those of the unstrained bulk crystals in HSE06, plus any spin–orbit shift from r²SCAN in VASP, lined up by the atoms' potentials in each slab's middle, and followed to the interface along any field there.", "check_against_measurements": {"summary": "The valence offsets were compared with published measurements on 103 pairs, whatever face was measured, and the conduction offsets on 40, many of them derived from measured gaps. They were 0.91 and 0.93 eV off (root mean square). Half of the valence offsets were within 0.38 eV, but 19 missed by over 1 eV, and the worst by 3.9 eV. Sorted afterwards, those with a face that is said to be made neutral by a partly filled plane, or with a warning of a field, did no better than predicting no change, and those with a gap of over 6 eV were about 1.2 eV off. The work and the dipole are unchecked. About a fifth of the library was added after this comparison: most of its magnets, ordered alloys and semimetals, every crystal of over 24 atoms, and those with Pr, Nd or a noble gas.", "properties": {"valence offset": {"bar": "missed, with a mean error in a change of 0.92 eV, against a bar of 0.35 and 1.76 for predicting no change", "least_change_taken_as_resolved": "0.95 eV"}, "conduction offset": {"bar": "missed, with a mean error in a change of 0.70 eV, against a bar of 0.35 and 1.42 for predicting no change", "least_change_taken_as_resolved": "0.95 eV"}}}, "warnings": ["The 4f electrons of Pr are held in the core, as for a trivalent atom, by pslibrary's PAW files with an added f projector that was set by agreement with VASP.", "In real Pr₂O₂Se, 4f levels can lie inside this gap, which may then be narrower, and neither code has them.", "Nothing tests how far the two crystals would react in time, or whether this interface could be grown. Other faces, endings or oxygen contents can give very different values."], "substrate": {"formula": "Te", "space_group": "P3_121", "lattice_lengths_A": [4.467, 4.467, 5.95], "face": "(10-10)", "cells_in_the_ending": 1, "outer_planes_before_relaxing": "Te, Te at 1.0 Å, Te at 2.1 Å", "hse06_gap_eV": 0.41, "r2scan_rvv10_gap_without_spin_orbit_coupling_eV": 0.34, "spin_orbit_coupling_included": true, "bare_ionisation_energy_eV": 4.71, "bare_electron_affinity_eV": 4.3}, "film": {"formula": "Pr2O2Se", "space_group": "P-3m1", "lattice_lengths_A": [4.028, 4.028, 7.082], "face": "(0001)", "cells_in_the_ending": 1, "outer_planes_before_relaxing": "O, Pr at 0.6 Å, Se at 2.7 Å", "on_the_relaxed_bare_face": "each element's outermost atom lies at a depth of 0.0 Å for O, 0.6 Å for Pr and 2.6 Å for Se", "note": "The lattice lengths are the unstrained crystal's, and the bare levels the strained film's.", "hse06_gap_eV": 3.0, "r2scan_rvv10_gap_without_spin_orbit_coupling_eV": 2.47, "spin_orbit_coupling_included": true, "bare_ionisation_energy_eV": 4.82, "bare_electron_affinity_eV": 1.82}, "fit": "11 cells of Pr₂O₂Se(0001) on 6 of Te(10-10), with [14-50] along [2-42-3], in 159.5 Å² and 273 atoms; the film is strained by +2.5% and +0.7% in the plane and −1.3% along its normal", "values": {"valence_offset_eV": -0.56, "conduction_offset_eV": 2.03, "work_of_separation_J_per_m2": 0.41, "shortest_distance_across_A": 2.59, "interface_dipole_eV": -0.45, "alignment": "straddling (type I), with the lower conduction edge in Te and the higher valence edge in Te"}, "standard_errors": {}, "definitions": {"valence_offset_eV": "The film's valence edge less the substrate's.", "conduction_offset_eV": "The film's conduction edge less the substrate's.", "work_of_separation_J_per_m2": "The energy to part the interface into two relaxed slabs, with the film still strained.", "shortest_distance_across_A": "The shortest distance between an atom of the substrate and one of the film.", "interface_dipole_eV": "How far joining raises the film's levels against the substrate's, from where a common vacuum level puts them."}, "search": ["the learned potential PET-MAD, with D3's dispersion, relaxed 32 placings, and has a work of separation of 0.50 J/m² for this one", "Te ends, before relaxing and in one cell of its face, in Te, Te at 1.0 Å, Te at 2.1 Å", "Pr₂O₂Se ends, before relaxing and in one cell of its face, in O, Pr at 0.6 Å, Se at 2.7 Å", "the potential has no spin, and was given La in place of Pr"], "other_endings": [], "bonding": "shortest distance across 2.59 Å (O–Te, the film's atom first); contacts within 1.17 times their covalent radii and 0.7 Å of both atoms' shortest: Pr–Te 5.0 per nm² at 3.41–3.96 Å", "structure": {"cell_A": [[8.933, 5.95, 0.0], [-8.933, 11.901, 0.0], [0.0, 0.0, 57.6]], "symbols": "Te Te Te Te Te Te Te Te Te Te Te Te Te Te Te Te Te Te Te Te Te Te Te Te Te Te Te Te Te Te Te Te Te Te Te Te Te Te Te Te Te Te Te Te Te Te Te Te Te Te Te Te Te Te Te Te Te Te Te Te Te Te Te Te Te Te Te Te Te Te Te Te Te Te Te Te Te Te Te Te Te Te Te Te Te Te Te Te Te Te Te Te Te Te Te Te Te Te Te Te Te Te Te Te Te Te Te Te O Pr Se Pr O O Pr Se Pr O O Pr Se Pr O O Pr Se Pr O O Pr Se Pr O O Pr Se Pr O O Pr Se Pr O O Pr Se Pr O O Pr Se Pr O O Pr Se Pr O O Pr Se Pr O O Pr Se Pr O O Pr Se Pr O O Pr Se Pr O O Pr Se Pr O O Pr Se Pr O O Pr Se Pr O O Pr Se Pr O O Pr Se Pr O O Pr Se Pr O O Pr Se Pr O O Pr Se Pr O O Pr Se Pr O O Pr Se Pr O O Pr Se Pr O O Pr Se Pr O O Pr Se Pr O O Pr Se Pr O O Pr Se Pr O O Pr Se Pr O O Pr Se Pr O O Pr Se Pr O O Pr Se Pr O", "substrate_atoms": 108, "positions_from_the_learned_potential_A": [[-1.72, 5.84, 7.18], [-3.4, 7.85, 8.09], [-1.65, 9.83, 9.2], [-3.89, 5.94, 11.1], [-1.18, 7.93, 12.11], [-3.87, 9.92, 13.14], [-1.64, 5.95, 14.95], [-3.42, 7.93, 15.98], [-1.64, 9.92, 17.0], [-3.87, 5.95, 18.82], [-1.18, 7.93, 19.85], [-3.87, 9.92, 20.87], [-1.64, 5.95, 22.69], [-3.42, 7.93, 23.71], [-1.65, 9.94, 24.74], [-3.84, 6.02, 26.68], [-1.21, 7.89, 27.72], [-3.77, 10.06, 28.71], [-1.72, 11.79, 7.18], [-3.4, 13.8, 8.09], [-1.65, 15.78, 9.2], [-3.89, 11.89, 11.1], [-1.18, 13.88, 12.11], [5.06, 3.97, 13.14], [-1.64, 11.9, 14.95], [-3.42, 13.88, 15.98], [-1.64, 15.87, 17.0], [-3.87, 11.9, 18.82], [-1.18, 13.88, 19.85], [5.06, 3.97, 20.87], [-1.64, 11.9, 22.69], [-3.42, 13.88, 23.71], [-1.67, 15.88, 24.73], [-3.84, 12.03, 26.71], [-1.04, 13.96, 27.87], [5.04, 4.09, 28.52], [-6.18, 11.79, 7.18], [1.07, 1.9, 8.09], [2.82, 3.88, 9.2], [-8.36, 11.89, 11.1], [-5.65, 13.88, 12.11], [0.59, 3.97, 13.14], [-6.11, 11.9, 14.95], [1.05, 1.98, 15.98], [2.83, 3.97, 17.0], [-8.34, 11.9, 18.82], [-5.65, 13.88, 19.85], [0.59, 3.97, 20.87], [-6.11, 11.9, 22.69], [1.05, 1.98, 23.71], [2.79, 3.97, 24.72], [-8.41, 12.01, 26.59], [-5.71, 13.95, 27.71], [0.5, 3.95, 28.54], [2.75, 5.84, 7.18], [1.07, 7.85, 8.09], [2.82, 9.83, 9.2], [0.57, 5.94, 11.1], [3.28, 7.93, 12.11], [0.59, 9.92, 13.14], [2.83, 5.95, 14.95], [1.05, 7.93, 15.98], [2.83, 9.92, 17.0], [0.59, 5.95, 18.82], [3.28, 7.93, 19.85], [0.59, 9.92, 20.87], [2.83, 5.95, 22.69], [1.05, 7.93, 23.71], [2.81, 9.94, 24.73], [0.55, 6.02, 26.55], [3.15, 7.92, 27.63], [0.58, 9.9, 28.71], [2.75, 11.79, 7.18], [1.07, 13.8, 8.09], [-6.12, 9.83, 9.2], [0.57, 11.89, 11.1], [-5.65, 7.93, 12.11], [0.59, 15.87, 13.14], [2.83, 11.9, 14.95], [1.05, 13.88, 15.98], [-6.11, 9.92, 17.0], [0.59, 11.9, 18.82], [-5.65, 7.93, 19.85], [0.59, 15.87, 20.87], [2.83, 11.9, 22.69], [1.05, 13.88, 23.71], [-6.13, 9.93, 24.73], [0.66, 11.98, 26.79], [-5.53, 7.95, 27.83], [0.73, 16.1, 28.66], [7.22, 5.84, 7.18], [5.54, 7.85, 8.09], [-1.65, 3.88, 9.2], [5.04, 5.94, 11.1], [-1.18, 1.98, 12.11], [5.06, 9.92, 13.14], [7.29, 5.95, 14.95], [5.52, 7.93, 15.98], [-1.64, 3.97, 17.0], [5.06, 5.95, 18.82], [-1.18, 1.98, 19.85], [5.06, 9.92, 20.87], [7.29, 5.95, 22.69], [5.52, 7.93, 23.71], [-1.67, 3.97, 24.72], [4.95, 6.04, 26.5], [-1.34, 2.01, 27.64], [4.97, 9.85, 28.63], [-0.7, 16.47, 50.42], [-0.43, 0.97, 49.88], [6.34, 6.01, 47.81], [-0.71, 16.47, 45.74], [-0.44, 0.97, 45.14], [-0.7, 16.47, 43.38], [-0.43, 0.97, 42.78], [6.33, 6.02, 40.76], [-0.71, 16.47, 38.75], [-0.44, 0.97, 38.15], [-0.7, 16.47, 36.39], [-0.44, 0.97, 35.74], [6.33, 6.04, 33.73], [-0.72, 16.5, 31.68], [-0.41, 0.99, 31.16], [0.92, 12.69, 50.42], [1.2, 15.03, 49.88], [-0.97, 14.13, 47.81], [0.92, 12.69, 45.74], [1.18, 15.03, 45.14], [0.93, 12.69, 43.38], [1.19, 15.03, 42.78], [-0.97, 14.13, 40.76], [0.92, 12.69, 38.75], [1.18, 15.03, 38.15], [0.93, 12.69, 36.39], [1.19, 15.03, 35.74], [-0.98, 14.12, 33.74], [0.89, 12.66, 31.62], [1.19, 14.97, 31.17], [2.54, 8.9, 50.42], [2.82, 11.24, 49.88], [0.65, 10.34, 47.81], [2.54, 8.9, 45.74], [2.81, 11.24, 45.14], [2.55, 8.9, 43.38], [2.82, 11.25, 42.78], [0.65, 10.34, 40.76], [2.54, 8.9, 38.75], [2.81, 11.24, 38.15], [2.55, 8.9, 36.39], [2.81, 11.24, 35.74], [0.64, 10.33, 33.7], [2.57, 8.9, 31.54], [2.76, 11.27, 31.17], [1.73, 1.87, 50.42], [2.01, 4.21, 49.88], [-0.16, 3.31, 47.81], [1.73, 1.87, 45.74], [2.0, 4.21, 45.14], [1.74, 1.87, 43.38], [2.0, 4.21, 42.78], [-0.16, 3.31, 40.76], [1.73, 1.87, 38.75], [2.0, 4.21, 38.15], [1.74, 1.87, 36.39], [2.0, 4.22, 35.74], [-0.16, 3.32, 33.71], [1.75, 1.88, 31.59], [2.05, 4.24, 31.18], [-5.58, 9.98, 50.42], [-5.3, 12.33, 49.88], [-7.47, 11.42, 47.81], [-5.58, 9.98, 45.74], [-5.31, 12.33, 45.14], [-5.57, 9.98, 43.38], [-5.3, 12.33, 42.78], [-7.47, 11.43, 40.76], [-5.58, 9.98, 38.75], [-5.31, 12.33, 38.15], [-5.57, 9.98, 36.39], [-5.31, 12.33, 35.74], [-7.48, 11.43, 33.73], [-5.59, 10.0, 31.62], [-5.33, 12.32, 31.19], [-3.95, 6.2, 50.42], [-3.68, 8.54, 49.88], [3.09, 13.59, 47.81], [-3.95, 6.2, 45.74], [-3.69, 8.54, 45.14], [-3.95, 6.19, 43.38], [-3.68, 8.54, 42.78], [3.09, 13.59, 40.76], [-3.95, 6.2, 38.75], [-3.69, 8.54, 38.15], [-3.95, 6.19, 36.39], [-3.69, 8.54, 35.74], [3.08, 13.59, 33.72], [-3.99, 6.18, 31.59], [-3.68, 8.49, 31.14], [6.6, 8.36, 50.42], [-2.05, 4.75, 49.88], [4.71, 9.8, 47.81], [6.6, 8.36, 45.74], [-2.06, 4.75, 45.14], [6.61, 8.36, 43.38], [-2.06, 4.75, 42.78], [4.71, 9.8, 40.76], [6.6, 8.36, 38.75], [-2.06, 4.75, 38.15], [6.61, 8.36, 36.39], [-2.06, 4.75, 35.74], [4.71, 9.8, 33.7], [6.64, 8.37, 31.55], [-2.07, 4.79, 31.15], [4.17, 5.11, 50.42], [4.44, 7.46, 49.88], [2.28, 6.55, 47.81], [4.17, 5.11, 45.74], [4.43, 7.46, 45.14], [4.18, 5.11, 43.38], [4.44, 7.46, 42.78], [2.27, 6.56, 40.76], [4.17, 5.11, 38.75], [4.43, 7.46, 38.15], [4.18, 5.11, 36.39], [4.43, 7.46, 35.74], [2.27, 6.58, 33.72], [4.16, 5.14, 31.65], [4.48, 7.44, 31.12], [-3.14, 13.23, 50.42], [-2.87, 15.57, 49.88], [3.9, 2.77, 47.81], [-3.14, 13.23, 45.74], [-2.88, 15.57, 45.14], [-3.13, 13.23, 43.38], [-2.87, 15.57, 42.78], [3.9, 2.77, 40.76], [-3.14, 13.23, 38.75], [-2.88, 15.57, 38.15], [-3.13, 13.23, 36.39], [-2.87, 15.57, 35.74], [3.89, 2.77, 33.73], [-3.14, 13.21, 31.63], [-2.81, 15.55, 31.21], [-1.52, 9.44, 50.42], [-1.24, 11.79, 49.88], [-3.41, 10.88, 47.81], [-1.52, 9.44, 45.74], [-1.25, 11.79, 45.14], [-1.51, 9.44, 43.38], [-1.24, 11.79, 42.78], [-3.41, 10.88, 40.76], [-1.52, 9.44, 38.75], [-1.25, 11.79, 38.15], [-1.51, 9.44, 36.39], [-1.25, 11.78, 35.74], [-3.43, 10.87, 33.72], [-1.52, 9.44, 31.57], [-1.32, 11.78, 31.2], [0.11, 5.66, 50.42], [0.38, 8.0, 49.88], [-1.79, 7.09, 47.81], [0.11, 5.65, 45.74], [0.37, 8.0, 45.14], [0.12, 5.65, 43.38], [0.38, 8.0, 42.78], [-1.79, 7.1, 40.76], [0.11, 5.65, 38.75], [0.37, 8.0, 38.15], [0.12, 5.65, 36.39], [0.37, 8.0, 35.74], [-1.8, 7.11, 33.71], [0.09, 5.66, 31.61], [0.42, 7.97, 31.1]], "relaxed_positions_A": [[-1.72, 5.84, 7.18], [-3.4, 7.85, 8.09], [-1.65, 9.83, 9.2], [-3.89, 5.94, 11.1], [-1.18, 7.93, 12.11], [-3.87, 9.92, 13.14], [-1.64, 5.95, 14.95], [-3.42, 7.93, 15.98], [-1.64, 9.92, 17.0], [-3.87, 5.95, 18.82], [-1.18, 7.93, 19.85], [-3.87, 9.92, 20.87], [-1.64, 5.95, 22.69], [-3.42, 7.93, 23.71], [-1.65, 9.92, 24.73], [-3.84, 5.91, 26.67], [-1.2, 7.82, 27.65], [-3.83, 9.9, 28.73], [-1.72, 11.79, 7.18], [-3.4, 13.8, 8.09], [-1.65, 15.78, 9.2], [-3.89, 11.89, 11.1], [-1.18, 13.88, 12.11], [5.06, 3.97, 13.14], [-1.64, 11.9, 14.95], [-3.42, 13.88, 15.98], [-1.64, 15.87, 17.0], [-3.87, 11.9, 18.82], [-1.18, 13.88, 19.85], [5.06, 3.97, 20.87], [-1.64, 11.9, 22.69], [-3.42, 13.88, 23.71], [-1.63, 15.86, 24.72], [-3.84, 11.9, 26.7], [-1.07, 13.87, 27.82], [5.09, 4.03, 28.54], [-6.18, 11.79, 7.18], [1.07, 1.9, 8.09], [2.82, 3.88, 9.2], [-8.36, 11.89, 11.1], [-5.65, 13.88, 12.11], [0.59, 3.97, 13.14], [-6.11, 11.9, 14.95], [1.05, 1.98, 15.98], [2.83, 3.97, 17.0], [-8.34, 11.9, 18.82], [-5.65, 13.88, 19.85], [0.59, 3.97, 20.87], [-6.11, 11.9, 22.69], [1.05, 1.98, 23.71], [2.82, 3.95, 24.72], [-8.34, 11.88, 26.56], [-5.64, 13.87, 27.68], [0.54, 3.93, 28.49], [2.75, 5.84, 7.18], [1.07, 7.85, 8.09], [2.82, 9.83, 9.2], [0.57, 5.94, 11.1], [3.28, 7.93, 12.11], [0.59, 9.92, 13.14], [2.83, 5.95, 14.95], [1.05, 7.93, 15.98], [2.83, 9.92, 17.0], [0.59, 5.95, 18.82], [3.28, 7.93, 19.85], [0.59, 9.92, 20.87], [2.83, 5.95, 22.69], [1.05, 7.93, 23.71], [2.82, 9.92, 24.74], [0.58, 5.93, 26.49], [3.21, 7.82, 27.55], [0.55, 9.79, 28.71], [2.75, 11.79, 7.18], [1.07, 13.8, 8.09], [-6.12, 9.83, 9.2], [0.57, 11.89, 11.1], [-5.65, 7.93, 12.11], [0.59, 15.87, 13.14], [2.83, 11.9, 14.95], [1.05, 13.88, 15.98], [-6.11, 9.92, 17.0], [0.59, 11.9, 18.82], [-5.65, 7.93, 19.85], [0.59, 15.87, 20.87], [2.83, 11.9, 22.69], [1.05, 13.88, 23.71], [-6.11, 9.92, 24.73], [0.66, 11.87, 26.78], [-5.58, 7.86, 27.77], [0.69, 15.93, 28.7], [7.22, 5.84, 7.18], [5.54, 7.85, 8.09], [-1.65, 3.88, 9.2], [5.04, 5.94, 11.1], [-1.18, 1.98, 12.11], [5.06, 9.92, 13.14], [7.29, 5.95, 14.95], [5.52, 7.93, 15.98], [-1.64, 3.97, 17.0], [5.06, 5.95, 18.82], [-1.18, 1.98, 19.85], [5.06, 9.92, 20.87], [7.29, 5.95, 22.69], [5.52, 7.93, 23.71], [-1.65, 3.96, 24.73], [5.03, 5.94, 26.45], [-1.24, 1.91, 27.56], [4.98, 9.78, 28.58], [-0.72, 16.48, 50.31], [-0.44, 0.97, 49.77], [6.32, 6.02, 47.7], [-0.72, 16.48, 45.63], [-0.45, 0.97, 45.03], [-0.71, 16.48, 43.27], [-0.44, 0.97, 42.67], [6.32, 6.02, 40.65], [-0.72, 16.48, 38.64], [-0.45, 0.97, 38.04], [-0.71, 16.48, 36.28], [-0.45, 0.98, 35.67], [6.31, 6.03, 33.66], [-0.75, 16.52, 31.67], [-0.43, 0.98, 31.13], [0.91, 12.69, 50.31], [1.18, 15.04, 49.77], [-0.99, 14.13, 47.7], [0.91, 12.69, 45.63], [1.17, 15.04, 45.03], [0.92, 12.69, 43.27], [1.18, 15.04, 42.67], [-0.99, 14.14, 40.65], [0.91, 12.69, 38.64], [1.17, 15.04, 38.04], [0.92, 12.69, 36.28], [1.18, 15.03, 35.67], [-0.99, 14.14, 33.66], [0.88, 12.65, 31.63], [1.17, 15.01, 31.07], [2.53, 8.91, 50.31], [2.81, 11.25, 49.77], [0.64, 10.35, 47.7], [2.53, 8.9, 45.63], [2.8, 11.25, 45.03], [2.54, 8.9, 43.27], [2.8, 11.25, 42.67], [0.64, 10.35, 40.65], [2.53, 8.9, 38.64], [2.8, 11.25, 38.04], [2.54, 8.9, 36.28], [2.8, 11.25, 35.67], [0.63, 10.33, 33.65], [2.56, 8.91, 31.61], [2.74, 11.26, 31.12], [1.72, 1.87, 50.31], [1.99, 4.22, 49.77], [-0.17, 3.31, 47.7], [1.72, 1.87, 45.63], [1.98, 4.22, 45.03], [1.73, 1.87, 43.27], [1.99, 4.22, 42.67], [-0.17, 3.32, 40.65], [1.72, 1.87, 38.64], [1.98, 4.22, 38.04], [1.73, 1.87, 36.28], [1.99, 4.22, 35.67], [-0.18, 3.33, 33.66], [1.74, 1.86, 31.65], [1.99, 4.22, 31.12], [-5.59, 9.99, 50.31], [-5.31, 12.33, 49.77], [-7.48, 11.43, 47.7], [-5.59, 9.99, 45.63], [-5.32, 12.33, 45.03], [-5.58, 9.99, 43.27], [-5.32, 12.33, 42.67], [-7.48, 11.43, 40.65], [-5.59, 9.99, 38.64], [-5.32, 12.33, 38.04], [-5.58, 9.99, 36.28], [-5.32, 12.33, 35.67], [-7.49, 11.42, 33.66], [-5.58, 10.01, 31.66], [-5.33, 12.33, 31.16], [-3.96, 6.2, 50.31], [-3.69, 8.55, 49.77], [3.08, 13.59, 47.7], [-3.97, 6.2, 45.63], [-3.7, 8.55, 45.03], [-3.96, 6.2, 43.27], [-3.69, 8.55, 42.67], [3.07, 13.59, 40.65], [-3.97, 6.2, 38.64], [-3.7, 8.55, 38.04], [-3.96, 6.2, 36.28], [-3.7, 8.54, 35.67], [3.06, 13.59, 33.65], [-4.0, 6.18, 31.61], [-3.69, 8.52, 31.07], [6.59, 8.37, 50.31], [-2.07, 4.76, 49.77], [4.7, 9.8, 47.7], [6.59, 8.36, 45.63], [-2.08, 4.76, 45.03], [6.6, 8.36, 43.27], [-2.07, 4.76, 42.67], [4.7, 9.81, 40.65], [6.59, 8.36, 38.64], [-2.08, 4.76, 38.04], [6.6, 8.36, 36.28], [-2.07, 4.76, 35.67], [4.69, 9.81, 33.65], [6.61, 8.37, 31.62], [-2.1, 4.78, 31.11], [4.16, 5.12, 50.31], [4.43, 7.46, 49.77], [2.26, 6.56, 47.7], [4.15, 5.12, 45.63], [4.42, 7.46, 45.03], [4.16, 5.12, 43.27], [4.43, 7.46, 42.67], [2.26, 6.56, 40.65], [4.15, 5.12, 38.64], [4.42, 7.46, 38.04], [4.16, 5.12, 36.28], [4.42, 7.47, 35.67], [2.25, 6.57, 33.65], [4.13, 5.15, 31.63], [4.46, 7.48, 31.08], [-3.15, 13.23, 50.31], [-2.88, 15.58, 49.77], [3.89, 2.77, 47.7], [-3.15, 13.23, 45.63], [-2.89, 15.58, 45.03], [-3.15, 13.23, 43.27], [-2.88, 15.58, 42.67], [3.89, 2.78, 40.65], [-3.15, 13.23, 38.64], [-2.89, 15.58, 38.04], [-3.15, 13.23, 36.28], [-2.88, 15.58, 35.67], [3.88, 2.78, 33.67], [-3.16, 13.21, 31.66], [-2.89, 15.56, 31.12], [-1.53, 9.45, 50.31], [-1.25, 11.79, 49.77], [-3.42, 10.89, 47.7], [-1.53, 9.45, 45.63], [-1.26, 11.79, 45.03], [-1.52, 9.44, 43.27], [-1.26, 11.79, 42.67], [-3.42, 10.89, 40.65], [-1.53, 9.45, 38.64], [-1.26, 11.79, 38.04], [-1.52, 9.44, 36.28], [-1.26, 11.79, 35.67], [-3.43, 10.87, 33.66], [-1.51, 9.45, 31.62], [-1.31, 11.78, 31.15], [0.1, 5.66, 50.31], [0.37, 8.0, 49.77], [-1.8, 7.1, 47.7], [0.09, 5.66, 45.63], [0.36, 8.0, 45.03], [0.1, 5.66, 43.27], [0.37, 8.0, 42.67], [-1.8, 7.1, 40.65], [0.09, 5.66, 38.64], [0.36, 8.0, 38.04], [0.1, 5.66, 36.28], [0.36, 8.0, 35.67], [-1.81, 7.11, 33.64], [0.07, 5.66, 31.6], [0.39, 7.99, 31.06]], "largest_force_eV_per_A": 0.04}, "run_times": ["structure search with the learned potential PET-MAD and D3 (273 atoms): 454 s on 16 vCPUs (AMD EPYC).", "r²SCAN+rVV10 potentials and edges of a bulk crystal in our DFT code, 2 runs (3 to 5 atoms): 4 to 7 s each on 16 vCPUs (AMD EPYC).", "HSE06 band edges of a bulk crystal in our DFT code (3 atoms): 7 s on 16 vCPUs (AMD EPYC).", "HSE06 band edges of a bulk crystal in our DFT code (5 atoms): 22 s on 16 vCPUs (AMD EPYC).", "r²SCAN+rVV10 relaxation of a slab in our DFT code (273 atoms): 2,047 s on 60 vCPUs (AMD EPYC).", "r²SCAN+rVV10 single point of a slab in our DFT code (273 atoms): 493 s on 60 vCPUs (AMD EPYC).", "r²SCAN+rVV10 relaxation of a slab in our DFT code, 2 runs (108 to 165 atoms): 158 to 519 s each on 16 vCPUs (AMD EPYC).", "r²SCAN+rVV10 single point of a slab in our DFT code, 2 runs (108 to 165 atoms): 79 to 204 s each on 16 vCPUs (AMD EPYC).", "r²SCAN+rVV10 relaxation of a slab in our DFT code, with no result as it stopped with an error, 2 runs: 625 to 760 s each on 16 vCPUs (Intel Xeon).", "r²SCAN+rVV10 single point of a slab in our DFT code, with no result as it stopped with an error, 2 runs: 589 to 619 s each on 16 vCPUs (AMD EPYC)."]}